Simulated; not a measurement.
{"formula": "Na2BeBr4", "space_group": "Pnma", "property": "effective masses", "method": {"name": "r²SCAN+rVV10 without spin–orbit coupling or phonons, as the bare bands' conductivity masses, averaged over each edge's carriers at 300 K", "program": "The DFT code and BoltzTraP2 26.3.1", "known_error": "We have no test on bands as narrow as its holes', whose masses depend strongly on the functional, and whose real carriers often hop as small polarons, while in our tests the electrons' masses of 12 semiconductors were 8% off HSE06's."}, "notes": ["A carrier's mass is the harmonic mean over directions.", "The distance to the next band is the least at one k-point, among the states within 0.1 eV of the edge.", "The remaining notes are on the crystal's structure and ground state.", "The gap of a halide in r²SCAN+rVV10 is typically 25 to 35% too narrow, by our tests."], "structure": {"cell": {"a": 13.906, "b": 8.428, "c": 6.464}, "sites": [["Na", "4a", 0, 0, 0], ["Na", "4c", 0.2297, 0.25, 0.4781], ["Be", "4c", 0.4089, 0.25, 0.8982], ["Br", "4c", 0.0572, 0.25, 0.7253], ["Br", "4c", 0.4095, 0.25, 0.2346], ["Br", "8d", 0.166, 0.5408, 0.2701]], "relaxed_in": "r²SCAN+rVV10", "starting_structure": "a guess, made by putting other elements into another crystal's structure, and relaxing or resizing it with learned potentials"}, "values": {"electron_mass_mₑ": 0.35, "electron_masses_by_direction_mₑ": {"along b": 0.34, "along c": 0.36, "along a": 0.36}, "electron_density_of_states_mass_mₑ": 0.35, "effective_density_of_conduction_states_at_300_K_per_cm3": 5.2e+18, "conduction_bottom_at": "Γ", "distance_to_the_next_conduction_band_eV": 0.88, "hole_mass_mₑ": 3.7, "hole_masses_by_direction_mₑ": {"along a": 2.6, "along b": 3.3, "along c": 7.8}, "hole_density_of_states_mass_mₑ": 3.3, "effective_density_of_valence_states_at_300_K_per_cm3": 1.5e+20, "valence_top_at": "Γ", "distance_to_the_next_valence_band_eV": 0.0}, "ground_state": {"method": "r²SCAN+rVV10", "program": "dft", "energy_above_hull_meV_per_atom": 0, "magnetic_order": "none"}, "run_times": {"this_property": ["r²SCAN+rVV10 single point with band energies, 5 runs (28 atoms, 18 k-points): from 16 s (bands at 24 k-points) to 84 s (bands at 320 k-points) on 16 vCPUs (Intel Xeon), summing to 4.0 min.", "BoltzTraP2, band interpolation and Boltzmann transport (28 atoms, 18 bands, 251 irreducible k-points): 4 s on 4 vCPUs (AMD EPYC).", "Together these used 64 vCPU-minutes."]}}